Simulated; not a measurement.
{"formula": "KAgPuS3", "space_group": "Cmcm", "property": "effective masses", "method": {"name": "r²SCAN+rVV10 without spin–orbit coupling or phonons, as the bare bands' conductivity masses, averaged over each edge's carriers at 300 K", "program": "The DFT code and BoltzTraP2 26.3.1", "known_error": "We have no test on magnets or on bands as narrow as its electrons', whose masses depend strongly on the functional, and whose real carriers often hop as small polarons."}, "notes": ["A carrier's mass is the harmonic mean over directions.", "The distance to the next band is the least at one k-point, among the states within 0.1 eV of the edge.", "The moments are held in their order, which a real crystal may have lost at 300 K. Another order, even of nearly the same energy, can halve or double a heavy mass.", "Values are capped at 50 mₑ. A heavier mass is only rough, and the interpolation's noise can make it far too light.", "In reality an actinide's 5f bands are much changed by spin–orbit coupling and by correlation, which are left out, so the figures for any edge that is made of them are only a rough guide.", "The remaining notes are on the crystal's structure and ground state.", "A partly filled 5f shell has several states in r²SCAN, and a calculation can end in one that is up to 0.1 eV per atom above the lowest, with another gap and another ranking of the magnetic orders.", "r²SCAN puts the filled 5f levels of plutonium too high and the empty ones too low, so the real gap may be much wider than r²SCAN's.", "r²SCAN+rVV10 can choose the wrong magnetic order, or give one to a crystal that really has none."], "caution": "Some of these results are doubtful; see the notes after them.", "structure": {"cell": {"a": 4.093, "b": 13.676, "c": 10.436}, "sites": [["K", "4c", 0, 0.2601, 0.25], ["Ag", "4c", 0, 0.5482, 0.25], ["Pu", "4a", 0, 0, 0], ["S", "4c", 0, 0.9373, 0.25], ["S", "8f", 0, 0.3723, 0.539]], "relaxed_in": "r²SCAN+rVV10", "starting_structure": "a guess, made by putting other elements into another crystal's structure, and relaxing or resizing it with learned potentials"}, "values": {"electron_mass_mₑ": 7.1, "electron_masses_by_direction_mₑ": {"along a": 3.5, "along c": 7.3, "along b": "over 50"}, "electron_density_of_states_mass_mₑ": 6.4, "effective_density_of_conduction_states_at_300_K_per_cm3": 4.1e+20, "distance_to_the_next_conduction_band_of_its_spin_eV": 0.0, "hole_mass_mₑ": 1.7, "hole_masses_by_direction_mₑ": {"along c": 0.68, "along a": 3.5, "along b": "over 50"}, "hole_density_of_states_mass_mₑ": 2.8, "effective_density_of_valence_states_at_300_K_per_cm3": 1.2e+20, "distance_to_the_next_valence_band_of_its_spin_eV": 0.18}, "ground_state": {"method": "r²SCAN+rVV10", "program": "dft", "energy_above_hull_meV_per_atom": 0, "magnetic_order": "antiferromagnetic", "kind_of_order_is_decided_in_this_method": false}, "notes_on_the_results": {"notes": ["Electrons: 3.53 mₑ along a, 7.30 along c and over 1400 along b, with a harmonic mean of 7.13. Their density-of-states mass, with all bands and valleys, is 6.44 mₑ. At the edge's own wavevector, the next band of its spin lies 0.10 eV higher. Among the states within 0.1 eV of the edge, that vertical distance falls to zero.", "Holes: 0.68 mₑ along c, 3.55 along a and 970 along b, with a harmonic mean of 1.71. Their density-of-states mass, with all bands and valleys, is 2.82 mₑ. At the edge's own wavevector, the next band of its spin lies 0.28 eV lower. Among the states within 0.1 eV of the edge, that vertical distance falls to about 0.18 eV.", "The gap of these bands, 0.32 eV, is well under HSE06's, 1.41, so their edges may be other states than the real ones, or have other shapes.", "The magnetic cell is twice as large as the crystal's primitive cell. That folds the bands, so the next band can be the same one, brought from another wavevector.", "The remaining notes are on the crystal's structure and ground state.", "The ground state's moments on plutonium are the spins alone, without the orbital moments that spin–orbit coupling brings. The real moments on plutonium, and their order, may be quite different, or they may vanish.", "The magnetic order is undecided, since the lowest states are too close to rank with confidence."]}, "run_times": {"this_property": ["r²SCAN+rVV10 single point with band energies, 5 runs (24 atoms, 72 k-points, spin-polarised): from 85 s (bands at 151 k-points) to 7.3 min (bands at 252 k-points) on 16 vCPUs, summing to 17 min.", "BoltzTraP2, band interpolation and Boltzmann transport (24 atoms, 20 bands, 390 irreducible k-points): 4 s on 4 vCPUs (Intel Xeon).", "Together these used 4.4 vCPU-hours."]}}